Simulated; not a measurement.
{"formula": "Sr3CaNb2O9", "space_group": "P2_1/c", "property": "band gap", "method": {"name": "HSE06, without phonons or spin–orbit coupling, but for the values that name the coupling", "program": "dft"}, "notes": ["Coordinates of k are in the reciprocal axes of the conventional cell."], "values": {"band_gap_eV": 4.73, "gap_type": "indirect, but nearly direct", "valence_top_at": "zone-boundary point k = (0.5, 0, 0)", "conduction_bottom_at": "Γ", "least_direct_gap_eV": 4.75, "least_direct_gap_at": "Γ", "band_gap_with_spin_orbit_eV": 4.72}, "structure": {"cell": {"a": 14.235, "b": 5.816, "c": 9.972, "beta": 90.26}, "sites": [["Sr", "4e", 0.0863, 0.0376, 0.3362], ["Sr", "4e", 0.2523, 0.5334, 0.5088], ["Sr", "4e", 0.4077, 0.034, 0.667], ["Ca", "2a", 0, 0, 0], ["Ca", "2b", 0.5, 0, 0], ["Nb", "4e", 0.1627, 0.5057, 0.172], ["Nb", "4e", 0.3366, 0.0031, 0.3388], ["O", "4e", 0.0648, 0.1875, 0.6042], ["O", "4e", 0.0927, 0.7212, 0.6353], ["O", "4e", 0.1197, 0.0245, 0.8529], ["O", "4e", 0.2268, 0.5152, 0.9878], ["O", "4e", 0.2507, 0.2156, 0.2202], ["O", "4e", 0.2728, 0.7244, 0.2435], ["O", "4e", 0.3794, 0.2287, 0.9325], ["O", "4e", 0.4037, 0.6998, 0.9557], ["O", "4e", 0.435, 0.0211, 0.21]], "relaxed_in": "r²SCAN", "starting_structure": "a guess, made by putting other elements into another crystal's structure, and relaxing or resizing it with learned potentials"}, "ground_state": {"method": "r²SCAN", "program": "dft", "energy_above_hull_meV_per_atom": 0, "band_gap_eV": 3.68, "magnetic_order": "none"}, "notes_on_the_results": {"notes": ["At their nearest, the two edges' k-points lie 0.22 Å⁻¹ apart.", "The gap with spin–orbit coupling is HSE06's, less the 0.01 eV that the coupling takes from the gap in r²SCAN on this structure."], "on_the_method": {"known_error": "In our tests on 35 oxides of early transition metals to which it gave over 4 eV, HSE06's gap was always wider than the measured one, mostly an edge of absorption, by 1.0 eV on average."}}, "run_times": {"this_property": ["HSE06 single point with band energies (60 atoms, 8 k-points, bands at 6 k-points): 50 s on 32 vCPUs (AMD EPYC).", "r²SCAN+SOC single point with band energies (60 atoms, 12 k-points, with a search for the band edges over many further k-points): 62 s on 16 vCPUs (AMD EPYC).", "Together these used 43 vCPU-minutes.", "Of these, the runs added for a study of the band edges with spin–orbit coupling (methods run: r²SCAN+SOC) used 17 vCPU-minutes.", "A calculation may also rest on runs that weren't added for it."]}}